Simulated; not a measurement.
{"material": "Pnma NiSi(111) on P6₃/mmc MoTe₂(0001)", "family": "metals on semiconductors and insulators", "design": {"substrate": "MoTe2", "film": "NiSi", "fit": 1}, "method": "One abrupt interface between two stoichiometric slabs in vacuum, at 0 K, with the film strained to the substrate. Indices are on the axes of each space group's standard setting. Each crystal was relaxed beforehand in r²SCAN+rVV10 in VASP. The learned potential PET-MAD ranked its faces and endings, and with D3 chose the arrangement, and but for magnetic metals and some other magnets set the film's thinning and inner displacements and each slab's far face, which DFT holds as they are. r²SCAN+rVV10 in our DFT code (PAW, 480 eV, dipole correction) relaxed up to 6 Å on each side of the interface, and the same atoms of each slab alone, for up to three pairs of endings. The values are those of the pair with the highest work of separation less the cost of its two cuts, which is the potential's less what the bare slabs gain in DFT. Band edges are those of the unstrained bulk crystals in HSE06, plus any spin–orbit shift from r²SCAN in VASP, lined up by the atoms' potentials in each slab's middle, and followed to the interface along any field there.", "check_against_measurements": {"summary": "The barriers were compared with published measurements on 249 pairs, whatever face was measured and with a pair's two barriers related by its measured gap, and were 0.45 eV off for electrons and 0.53 for holes (root mean square), with the largest misses on wide gaps. Their differences between two substrates under one metal beat predicting none, though for electrons only narrowly without the gaps of over 5 eV, but those between two metals on one substrate didn't: they were 0.44 eV off against 0.38, though 70% of those measured at 0.2 eV or more had the right sign. The works were compared with those of 62 pairs, mostly from liquid drops on ceramics or glass and then raised by 28% (the median by which the solid metals' calculated surface energies exceed their liquids' measured surface tensions), and were 0.76 J/m² too high on average, most of all on nitrides, SiC and diamond, and their differences were worse than predicting none (1.04 against 0.54 J/m²). The dipole is unchecked. Where two metals' barriers were calculated to differ by 0.65 eV or more, the measured difference was typically a third of that, so a ranking of metals is the calculation's, and may not hold in real contacts. The 25 electron barriers that were calculated at 0.6 eV or less, with 1.5 eV or more for holes, were 0.5 eV too low on average. About a fifth of the library was added after this comparison: most of its magnets, ordered alloys and semimetals, every crystal of over 24 atoms, and those with Pr, Nd or a noble gas. Eleven electron barriers with those metals, seven of them Cr's, were then 0.77 eV off, or 0.43 without Cr on BN, which was 2.2 eV too low. Three more were stopped unfinished.", "properties": {"electron barrier": {"bar": "missed, with an error in a change of substrate of 0.63 eV, against a bar of 0.40 and 1.31 for predicting no change", "least_change_taken_as_resolved": "0.65 eV"}, "hole barrier": {"bar": "missed, with an error in a change of substrate of 0.80 eV, against a bar of 0.40 and 1.71 for predicting no change", "least_change_taken_as_resolved": "0.8 eV"}}, "failed": {"a barrier's change between two metals on one substrate": "an error of 0.44 eV, against a bar of 0.40 and 0.38 for predicting no change", "work of separation": "an error in a change of 1.04 J/m², against a bar of 0.45 and 0.54 for predicting no change"}}, "known_limit": "Against measurements of liquid metals on crystals with a gap, this method's works of separation did worse than predicting no change. They are those of ideal, clean faces, and can be many times the measured ones, above all on diamond, SiC and nitrides.", "warnings": ["Nothing tests how far the two crystals would react in time, or whether this interface could be grown. Other faces, endings or oxygen contents can give very different values."], "substrate": {"formula": "MoTe2", "space_group": "P6_3/mmc", "lattice_lengths_A": [3.546, 3.546, 14.239], "face": "(0001)", "cells_in_the_ending": 1, "outer_planes_before_relaxing": "Te, Mo at 1.8 Å", "on_the_relaxed_bare_face": "each element's outermost atom lies at a depth of 0.0 Å for Te and 1.8 Å for Mo", "hse06_gap_eV": 1.21, "r2scan_rvv10_gap_without_spin_orbit_coupling_eV": 0.9, "spin_orbit_coupling_included": true, "bare_ionisation_energy_eV": 5.13, "bare_electron_affinity_eV": 3.92}, "film": {"formula": "NiSi", "space_group": "Pnma", "lattice_lengths_A": [5.109, 3.329, 5.567], "face": "(111)", "cells_in_the_ending": 1, "outer_planes_before_relaxing": "Ni₂, NiSi at 1.1 Å, NiSi₂ at 1.4 Å, Si at 1.8 Å", "on_the_relaxed_bare_face": "each element's outermost atom lies at a depth of 0.0 Å for Ni and 0.7 Å for Si", "note": "The lattice lengths are the unstrained crystal's, and the bare levels the strained film's.", "bare_work_function_eV": 4.52}, "fit": "2 cells of NiSi(111) on 7 of MoTe₂(0001), with [1-10] along [1-100], in 76.2 Å² and 164 atoms; the film is strained by +2.6% and −2.2% in the plane and +0.0% along its normal", "values": {"electron_barrier_eV": 0.37, "hole_barrier_eV": 0.84, "work_of_separation_J_per_m2": 1.08, "shortest_distance_across_A": 2.4, "interface_dipole_eV": 0.23}, "standard_errors": {}, "definitions": {"electron_barrier_eV": "The substrate's conduction edge less the Fermi level.", "hole_barrier_eV": "The Fermi level less the substrate's valence edge.", "work_of_separation_J_per_m2": "The energy to part the interface into two relaxed slabs, with the film still strained.", "shortest_distance_across_A": "The shortest distance between an atom of the substrate and one of the film.", "interface_dipole_eV": "How far joining raises the film's levels against the substrate's, from where a common vacuum level puts them."}, "search": ["the learned potential PET-MAD, with D3's dispersion, relaxed 48 placings of 3 pairs of endings, and has a work of separation of 1.26 J/m² for this one", "MoTe₂ ends, before relaxing and in one cell of its face, in Te, Mo at 1.8 Å", "NiSi ends, before relaxing and in one cell of its face, in Ni₂, NiSi at 1.1 Å, NiSi₂ at 1.4 Å, Si at 1.8 Å"], "other_endings": ["in the same DFT with NiSi ending in Ni, NiSi at 0.8 Å, NiSi₂ at 1.2 Å, Si at 1.5 Å (the cut goes through a plane of Ni₂, and leaves it partly filled, with Ni), which ranks 0.21 J/m² behind: electron barrier 0.36 eV, hole barrier 0.84 eV, dipole +0.48 eV and work of separation 0.77 J/m², with a bare work function of 4.76 eV for NiSi and Ni–Te nearest across (its joined cell's furthest atom, of Ni, moved 0.77 Å)", "in the same DFT with NiSi ending in NiSi, NiSi₂ at 0.4 Å, Si at 0.8 Å, Ni₂ at 1.6 Å, which ranks 0.57 J/m² behind: electron barrier 0.39 eV, hole barrier 0.82 eV, dipole +0.49 eV and work of separation 0.51 J/m², with a bare work function of 4.80 eV for NiSi and Si–Te nearest across (its joined cell's furthest atom, of Si, moved 0.52 Å)"], "bonding": "shortest distance across 2.40 Å (Ni–Te, the film's atom first); contacts within 1.17 times their covalent radii and 0.7 Å of both atoms' shortest: Ni–Te 6.6 per nm² at 2.40–2.87 Å", "structure": {"cell_A": [[0.0, 6.142, 0.0], [-12.41, -3.071, 0.0], [0.0, 0.0, 51.2]], "symbols": "Te Mo Te Te Mo Te Te Mo Te Te Mo Te Te Mo Te Te Mo Te Te Mo Te Te Mo Te Te Mo Te Te Mo Te Te Mo Te Te Mo Te Te Mo Te Te Mo Te Te Mo Te Te Mo Te Te Mo Te Te Mo Te Te Mo Te Te Mo Te Te Mo Te Te Mo Te Te Mo Te Te Mo Te Te Mo Te Te Mo Te Te Mo Te Te Mo Te Si Ni Si Si Ni Si Ni Ni Si Ni Si Si Ni Si Ni Ni Si Ni Si Si Ni Si Ni Ni Si Ni Si Si Ni Si Ni Ni Si Ni Si Si Ni Si Ni Ni Si Ni Si Si Ni Si Ni Ni Si Ni Si Si Ni Si Ni Ni Si Ni Si Si Ni Si Ni Ni Si Ni Si Si Ni Si Ni Ni Si Ni Si Si Ni Si Ni Ni", "substrate_atoms": 84, "positions_from_the_learned_potential_A": [[-8.87, 1.02, 6.51], [-10.64, 2.05, 8.3], [-8.87, 1.02, 10.09], [-10.64, 2.05, 13.57], [-8.86, 1.02, 15.36], [-10.64, 2.05, 17.16], [-8.86, 1.02, 20.69], [-10.64, 2.05, 22.48], [-8.86, 1.02, 24.28], [-10.65, 2.07, 27.74], [-8.87, 1.05, 29.51], [-10.55, 2.1, 31.36], [-5.32, 1.02, 6.51], [-7.1, 2.05, 8.3], [-5.32, 1.02, 10.09], [-7.09, 2.05, 13.57], [-5.32, 1.02, 15.36], [-7.09, 2.05, 17.16], [-5.32, 1.02, 20.69], [-7.09, 2.05, 22.48], [-5.32, 1.02, 24.28], [-7.06, 2.06, 27.75], [-5.28, 0.98, 29.56], [-7.08, 2.06, 31.24], [-7.1, 4.09, 6.51], [-8.87, -1.02, 8.3], [-7.1, 4.09, 10.09], [-8.86, -1.02, 13.57], [-7.09, 4.09, 15.36], [-8.86, -1.02, 17.16], [-7.09, 4.09, 20.69], [-8.86, -1.02, 22.48], [-7.09, 4.09, 24.28], [-8.85, -1.01, 27.73], [-7.06, 4.14, 29.54], [-8.85, -0.98, 31.3], [-1.78, 1.02, 6.51], [-3.55, 2.05, 8.3], [-1.78, 1.02, 10.09], [-3.55, 2.05, 13.57], [-1.77, 1.02, 15.36], [-3.55, 2.05, 17.16], [-1.77, 1.02, 20.69], [-3.55, 2.05, 22.48], [-1.77, 1.02, 24.28], [-3.52, 2.05, 27.78], [-1.75, 1.03, 29.56], [-3.54, 2.0, 31.36], [-3.55, 4.09, 6.51], [-5.33, -1.02, 8.3], [-3.55, 4.09, 10.09], [-5.32, -1.02, 13.57], [-3.55, 4.09, 15.36], [-5.32, -1.02, 17.16], [-3.55, 4.09, 20.69], [-5.32, -1.02, 22.48], [-3.55, 4.09, 24.28], [-5.28, -1.03, 27.75], [-3.56, 4.09, 29.6], [-5.31, -1.03, 31.39], [-10.64, -2.05, 6.51], [-0.01, 2.05, 8.3], [-10.64, -2.05, 10.09], [0.0, 2.05, 13.57], [-10.64, -2.05, 15.36], [0.0, 2.05, 17.16], [-10.64, -2.05, 20.69], [0.0, 2.05, 22.48], [-10.64, -2.05, 24.28], [-12.4, -0.99, 27.78], [-10.62, -2.03, 29.54], [-12.37, -1.04, 31.38], [-0.0, 4.09, 6.51], [-1.78, 5.12, 8.3], [-0.01, 4.09, 10.09], [-1.77, 5.12, 13.57], [0.0, 4.09, 15.36], [-1.77, 5.12, 17.16], [0.0, 4.09, 20.69], [-1.77, 5.12, 22.48], [0.0, 4.09, 24.28], [-1.75, 5.11, 27.81], [-12.35, 1.04, 29.59], [-1.74, 5.11, 31.35], [-1.02, 4.56, 44.69], [-11.83, -0.08, 44.5], [-4.05, 0.06, 44.55], [-10.91, -2.2, 44.53], [-3.15, 4.0, 44.26], [-1.65, 2.22, 44.17], [-2.03, 0.07, 43.43], [-11.99, 2.31, 43.08], [-12.4, 0.07, 42.35], [-10.8, -1.55, 42.21], [-2.87, 4.56, 42.04], [-3.78, 0.83, 42.03], [-2.11, 2.33, 41.83], [-0.54, 0.69, 41.67], [-0.88, 4.6, 40.89], [-10.84, 0.69, 40.67], [-11.17, -1.56, 39.95], [-3.4, 1.4, 39.73], [-1.67, 2.89, 39.6], [-2.65, 5.3, 39.51], [-0.92, 0.65, 39.39], [-11.77, 2.09, 39.16], [-12.09, -0.15, 38.49], [-3.42, 3.58, 38.18], [-3.81, 1.33, 37.48], [-2.21, -0.28, 37.23], [-0.49, 1.22, 37.12], [-1.4, 3.67, 37.14], [-12.11, 2.07, 36.92], [-4.37, 5.02, 36.72], [-10.94, -1.86, 35.92], [-2.3, 2.04, 35.87], [-2.64, -0.19, 34.95], [-1.12, 4.22, 34.93], [-11.93, 2.66, 34.57], [-0.36, 2.05, 34.66], [-4.82, -0.94, 34.51], [-3.22, 3.57, 34.36], [-3.57, 1.46, 33.77], [-1.18, 0.45, 33.37], [-7.22, -0.05, 44.69], [-5.62, 4.53, 44.5], [-10.26, 1.6, 44.55], [-4.71, 2.4, 44.53], [-9.35, -0.6, 44.26], [-7.86, 3.75, 44.17], [-8.24, 1.6, 43.43], [-5.78, 0.78, 43.08], [-6.19, -1.46, 42.35], [-4.59, 3.06, 42.21], [-9.08, -0.05, 42.04], [-9.98, 2.36, 42.03], [-8.31, 3.87, 41.83], [-6.75, 2.22, 41.67], [-7.09, -0.0, 40.89], [-4.63, -0.84, 40.67], [-4.96, 3.04, 39.95], [-9.61, 2.94, 39.73], [-7.87, -1.71, 39.6], [-8.86, 0.7, 39.51], [-7.12, 2.19, 39.39], [-5.57, 0.55, 39.16], [-5.9, 4.44, 38.46], [-9.63, -1.03, 38.21], [-9.96, 2.89, 37.44], [-8.42, 1.22, 37.24], [-6.71, 2.74, 37.1], [-7.65, -1.0, 37.05], [-5.93, 0.52, 36.92], [-10.58, 0.39, 36.77], [-4.71, 2.78, 35.97], [-8.46, 3.47, 35.69], [-8.96, 1.19, 34.98], [-7.32, -0.37, 34.86], [-5.66, 1.19, 34.56], [-6.44, 3.65, 34.63], [-11.09, 0.47, 34.61], [-9.45, -1.16, 34.2], [-9.91, 2.79, 33.73], [-7.46, 2.03, 33.61]], "relaxed_positions_A": [[-8.87, 1.02, 6.51], [-10.64, 2.05, 8.3], [-8.87, 1.02, 10.09], [-10.64, 2.05, 13.57], [-8.86, 1.02, 15.36], [-10.64, 2.05, 17.16], [-8.86, 1.02, 20.69], [-10.64, 2.05, 22.48], [-8.86, 1.02, 24.28], [-10.68, 2.11, 27.7], [-8.92, 1.08, 29.47], [-10.57, 2.14, 31.35], [-5.32, 1.02, 6.51], [-7.1, 2.05, 8.3], [-5.32, 1.02, 10.09], [-7.09, 2.05, 13.57], [-5.32, 1.02, 15.36], [-7.09, 2.05, 17.16], [-5.32, 1.02, 20.69], [-7.09, 2.05, 22.48], [-5.32, 1.02, 24.28], [-7.08, 2.08, 27.74], [-5.29, 1.01, 29.53], [-7.12, 2.09, 31.21], [-7.1, 4.09, 6.51], [-8.87, -1.02, 8.3], [-7.1, 4.09, 10.09], [-8.86, -1.02, 13.57], [-7.09, 4.09, 15.36], [-8.86, -1.02, 17.16], [-7.09, 4.09, 20.69], [-8.86, -1.02, 22.48], [-7.09, 4.09, 24.28], [-8.88, -0.99, 27.7], [-7.07, 4.18, 29.5], [-8.88, -0.95, 31.26], [-1.78, 1.02, 6.51], [-3.55, 2.05, 8.3], [-1.78, 1.02, 10.09], [-3.55, 2.05, 13.57], [-1.77, 1.02, 15.36], [-3.55, 2.05, 17.16], [-1.77, 1.02, 20.69], [-3.55, 2.05, 22.48], [-1.77, 1.02, 24.28], [-3.56, 2.1, 27.74], [-1.78, 1.11, 29.53], [-3.57, 2.03, 31.37], [-3.55, 4.09, 6.51], [-5.33, -1.02, 8.3], [-3.55, 4.09, 10.09], [-5.32, -1.02, 13.57], [-3.55, 4.09, 15.36], [-5.32, -1.02, 17.16], [-3.55, 4.09, 20.69], [-5.32, -1.02, 22.48], [-3.55, 4.09, 24.28], [-5.29, -1.0, 27.71], [-3.61, 4.11, 29.58], [-5.34, -0.99, 31.37], [-10.64, -2.05, 6.51], [-0.01, 2.05, 8.3], [-10.64, -2.05, 10.09], [0.0, 2.05, 13.57], [-10.64, -2.05, 15.36], [0.0, 2.05, 17.16], [-10.64, -2.05, 20.69], [0.0, 2.05, 22.48], [-10.64, -2.05, 24.28], [-12.42, -0.96, 27.74], [-10.66, -2.0, 29.51], [-12.41, -1.03, 31.37], [-0.0, 4.09, 6.51], [-1.78, 5.12, 8.3], [-0.01, 4.09, 10.09], [-1.77, 5.12, 13.57], [0.0, 4.09, 15.36], [-1.77, 5.12, 17.16], [0.0, 4.09, 20.69], [-1.77, 5.12, 22.48], [0.0, 4.09, 24.28], [-1.78, 5.14, 27.82], [-12.35, 1.05, 29.58], [-1.76, 5.18, 31.3], [-1.0, 4.55, 44.74], [-11.81, -0.08, 44.55], [-4.03, 0.06, 44.6], [-10.89, -2.21, 44.58], [-3.13, 4.0, 44.31], [-1.63, 2.21, 44.22], [-2.01, 0.06, 43.48], [-11.97, 2.31, 43.13], [-12.38, 0.07, 42.4], [-10.78, -1.55, 42.26], [-2.85, 4.55, 42.08], [-3.76, 0.83, 42.08], [-2.09, 2.33, 41.88], [-0.52, 0.68, 41.72], [-0.86, 4.6, 40.94], [-10.82, 0.69, 40.72], [-11.15, -1.57, 40.0], [-3.38, 1.4, 39.78], [-1.65, 2.89, 39.65], [-2.63, 5.3, 39.56], [-0.9, 0.65, 39.44], [-11.75, 2.08, 39.21], [-12.07, -0.17, 38.53], [-3.41, 3.57, 38.24], [-3.79, 1.33, 37.51], [-2.19, -0.29, 37.27], [-0.46, 1.2, 37.14], [-1.39, 3.64, 37.18], [-12.09, 2.05, 36.95], [-4.35, 4.99, 36.78], [-10.93, -1.9, 35.91], [-2.27, 2.0, 35.89], [-2.65, -0.23, 34.98], [-1.12, 4.17, 34.99], [-11.92, 2.59, 34.58], [-0.35, 2.02, 34.64], [-4.83, -0.99, 34.61], [-3.2, 3.55, 34.4], [-3.56, 1.45, 33.8], [-1.19, 0.39, 33.38], [-7.2, -0.05, 44.74], [-5.6, 4.53, 44.55], [-10.24, 1.59, 44.6], [-4.69, 2.4, 44.58], [-9.33, -0.61, 44.31], [-7.84, 3.75, 44.22], [-8.21, 1.6, 43.48], [-5.76, 0.77, 43.13], [-6.17, -1.47, 42.4], [-4.57, 3.05, 42.26], [-9.06, -0.05, 42.08], [-9.96, 2.36, 42.08], [-8.29, 3.87, 41.88], [-6.73, 2.22, 41.72], [-7.07, -0.01, 40.94], [-4.61, -0.85, 40.72], [-4.94, 3.04, 40.0], [-9.59, 2.93, 39.78], [-7.85, -1.72, 39.65], [-8.84, 0.69, 39.56], [-7.1, 2.18, 39.44], [-5.55, 0.55, 39.21], [-5.89, 4.42, 38.5], [-9.62, -1.04, 38.26], [-9.95, 2.87, 37.46], [-8.4, 1.19, 37.27], [-6.69, 2.72, 37.12], [-7.64, -1.02, 37.1], [-5.91, 0.49, 36.95], [-10.56, 0.36, 36.81], [-4.7, 2.76, 35.99], [-8.46, 3.46, 35.74], [-8.94, 1.18, 34.99], [-7.33, -0.41, 34.92], [-5.66, 1.14, 34.59], [-6.45, 3.61, 34.62], [-11.07, 0.43, 34.66], [-9.41, -1.18, 34.21], [-9.91, 2.77, 33.76], [-7.43, 1.96, 33.59]], "largest_force_eV_per_A": 0.037}, "run_times": ["structure search with the learned potential PET-MAD and D3 (164 atoms): 317 s on 16 vCPUs (AMD EPYC).", "r²SCAN+rVV10 potentials and edges of a bulk crystal in our DFT code (6 atoms): 4 s on 16 vCPUs (AMD EPYC).", "HSE06 band edges of a bulk crystal in our DFT code (6 atoms): 31 s on 16 vCPUs (Intel Xeon).", "r²SCAN+rVV10 relaxation of a slab in our DFT code, 7 runs (80 to 164 atoms): 130 to 1,320 s each on 16 vCPUs (AMD EPYC, Intel Xeon).", "r²SCAN+rVV10 single point of a slab in our DFT code, 3 runs (164 atoms): 364 to 547 s each on 60 vCPUs (Intel Xeon).", "r²SCAN+rVV10 single point of a slab in our DFT code, 4 runs (80 to 84 atoms): 92 to 134 s each on 16 vCPUs (AMD EPYC)."]}